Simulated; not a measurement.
{"step": "N(CH3)3* → CH3N(CH2)CH3* + H*", "face": "IrAl(110)", "method": "r²SCAN+rVV10 single points in two plane-wave PAW programs, our DFT code and VASP 6.6.1 (at 600 eV, mostly on its GW or hard potentials, with real-space projectors and from a rough start in RPBE), on a saddle and the minima on its two sides, as rev-vdW-DF2 made them from a learned potential's path. They share the slab of 64 atoms, the k-mesh and the smearing. Both values are without spin, so that they can be compared. rev-vdW-DF2 found no moment at the saddle, though r²SCAN may have a lower, magnetic state. The minima needn't be the lowest states of the reactants and products, and a star marks what is adsorbed. This tests the programs, and says nothing of the functional's own error.", "bonded": {"before": "no bond to the slab", "top": "H to 1 Ir", "after": "C to 1 Ir; H to 1 Ir"}, "top_above_the_minimum_before_it_eV": {"our DFT code": 0.327, "VASP": 0.33, "difference": "0.003 eV, 0.9% of their mean size"}, "top_above_the_minimum_after_it_eV": {"our DFT code": 0.371, "VASP": 0.374, "difference": "0.003 eV, 0.8% of their mean size"}, "run_times": ["r²SCAN+rVV10 single point on a slab in our DFT code, with a search for lower electronic states, 3 runs (77 atoms): 84 to 163 s each on 16 vCPUs (AMD EPYC, Intel Xeon)."]}